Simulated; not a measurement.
{"material": "4H SiC(11-20) on P6₃mc CdSe(11-20)", "family": "junctions of semiconductors and insulators", "design": {"substrate": "CdSe", "film": "SiC 4H", "fit": 1}, "method": "One abrupt interface between two stoichiometric slabs in vacuum, at 0 K, with the film strained to the substrate. Each crystal was relaxed beforehand in r²SCAN+rVV10 in VASP. The learned potential PET-MAD ranked its faces and endings, and with D3 chose the arrangement, and but for a ferromagnet set the film's thinning and inner displacements and each slab's far face, which DFT holds as they are. r²SCAN+rVV10 in our DFT code (PAW, 480 eV, dipole correction) relaxed up to 6 Å on each side of the interface, and the same atoms of each slab alone, for up to three pairs of endings. The values are those of the pair with the highest work of separation less what its two cuts cost in the potential. Band edges are those of the unstrained bulk crystals in HSE06, plus any spin–orbit shift from r²SCAN in VASP, lined up by the atoms' potentials in each slab's middle, and followed to the interface along any field there.", "check_against_measurements": {"summary": "The valence offsets were compared with published measurements on 103 pairs, whatever face was measured, and the conduction offsets on 40, many of them derived from measured gaps. They were 0.91 and 0.93 eV off (root mean square). Half of the valence offsets were within 0.38 eV, but 19 missed by over 1 eV, and the worst by 3.9 eV. Sorted afterwards, those with a face that is said to be made neutral by a partly filled plane, or with a warning of a field, did no better than predicting no change, and those with a gap of over 6 eV were about 1.2 eV off. The work and the dipole are unchecked. About a fifth of the library was added after this comparison: most of its magnets, ordered alloys and semimetals, every crystal of over 24 atoms, and those with Pr, Nd or a noble gas.", "properties": {"valence offset": {"bar": "missed, with a mean error in a change of 0.92 eV, against a bar of 0.35 and 1.76 for predicting no change", "least_change_taken_as_resolved": "0.95 eV"}, "conduction offset": {"bar": "missed, with a mean error in a change of 0.70 eV, against a bar of 0.35 and 1.42 for predicting no change", "least_change_taken_as_resolved": "0.95 eV"}}}, "warnings": ["Nothing tests whether the two crystals would react, or whether this interface could be grown. Other faces, endings or oxygen contents can give very different values."], "caution": "Some of these results are doubtful; see the notes after them.", "substrate": {"formula": "CdSe", "space_group": "P6_3mc", "lattice_lengths_A": [4.328, 4.328, 7.049], "face": "(11-20)", "cells_in_the_ending": 1, "outer_planes_before_relaxing": "Cd₂Se₂, Cd₂Se₂ at 2.2 Å", "hse06_gap_eV": 1.46, "spin_orbit_coupling_included": true, "bare_ionisation_energy_eV": 6.15, "bare_electron_affinity_eV": 4.69}, "film": {"formula": "SiC", "space_group": "P6_3mc (4H)", "lattice_lengths_A": [3.074, 3.074, 10.063], "face": "(11-20)", "cells_in_the_ending": 1, "outer_planes_before_relaxing": "Si₄C₄, Si₄C₄ at 1.5 Å", "hse06_gap_eV": 3.14, "spin_orbit_coupling_included": false, "bare_ionisation_energy_eV": 6.55, "bare_electron_affinity_eV": 3.41}, "fit": "2 cells of SiC(11-20) on 2 of CdSe(11-20), with [1-100] along [1-101], in 105.7 Å² and 280 atoms; the film is strained by +3.6% and −4.8% in the plane and +0.8% along its normal", "values": {"valence_offset_eV": -0.45, "conduction_offset_eV": 1.23, "work_of_separation_J_per_m2": 0.98, "shortest_distance_across_A": 2.03, "interface_dipole_eV": -0.05, "alignment": "straddling (type I), with the lower conduction edge in CdSe and the higher valence edge in CdSe"}, "standard_errors": {}, "definitions": {"valence_offset_eV": "The film's valence edge less the substrate's.", "conduction_offset_eV": "The film's conduction edge less the substrate's.", "work_of_separation_J_per_m2": "The energy to part the interface into two relaxed slabs, with the film still strained.", "shortest_distance_across_A": "The shortest distance between an atom of the substrate and one of the film.", "interface_dipole_eV": "How far joining raises the film's levels against the substrate's, from where a common vacuum level puts them."}, "search": ["the learned potential PET-MAD, with D3's dispersion, relaxed 32 placings, and has a work of separation of 1.03 J/m² for this one", "CdSe ends, before relaxing and in one cell of its face, in Cd₂Se₂, Cd₂Se₂ at 2.2 Å", "SiC ends, before relaxing and in one cell of its face, in Si₄C₄, Si₄C₄ at 1.5 Å"], "other_endings": [], "bonding": "shortest distance across 2.03 Å (C–Se, the film's atom first); contacts within 1.17 times their covalent radii and 0.7 Å of both atoms' shortest: C–Se 0.9 per nm² at 2.03 Å, C–Cd 4.7 per nm² at 2.26–2.43 Å, Si–Se 3.8 per nm² at 2.31–2.48 Å, Si–Cd 1.9 per nm² at 2.48–2.63 Å", "structure": {"cell_A": [[7.049, 7.497, 0.0], [-7.049, 7.497, 0.0], [0.0, 0.0, 53.76]], "symbols": "Cd Cd Se Se Cd Cd Se Se Cd Cd Se Se Cd Cd Se Se Cd Cd Se Se Cd Cd Se Se Cd Cd Se Se Cd Cd Se Se Cd Cd Se Se Cd Cd Se Se Cd Cd Se Se Cd Cd Se Se Cd Cd Se Se Cd Cd Se Se Cd Cd Se Se Cd Cd Se Se Cd Cd Se Se Cd Cd Se Se Cd Cd Se Se Cd Cd Se Se Cd Cd Se Se Cd Cd Se Se Si Si Si Si C C C C Si Si Si Si C C C C Si Si Si Si C C C C Si Si Si Si C C C C Si Si Si Si C C C C Si Si Si Si C C C C Si Si Si Si C C C C Si Si Si Si C C C C Si Si Si Si C C C C Si Si Si Si C C C C Si Si Si Si C C C C Si Si Si Si C C C C Si Si Si Si C C C C Si Si Si Si C C C C Si Si Si Si C C C C Si Si Si Si C C C C Si Si Si Si C C C C Si Si Si Si C C C C Si Si Si Si C C C C Si Si Si Si C C C C Si Si Si Si C C C C Si Si Si Si C C C C Si Si Si Si C C C C Si Si Si Si C C C C", "substrate_atoms": 88, "positions_from_the_learned_potential_A": [[-0.38, 12.06, 7.26], [-3.91, 10.42, 7.26], [4.26, 5.13, 6.56], [0.74, 2.36, 6.56], [-0.02, 8.74, 8.8], [3.5, 6.25, 8.8], [-2.7, 8.77, 8.9], [0.82, 6.22, 8.9], [-0.03, 12.48, 11.08], [-3.56, 10.01, 11.08], [4.36, 5.01, 11.01], [0.84, 2.48, 11.01], [-0.0, 8.75, 13.2], [3.52, 6.25, 13.2], [-2.65, 8.75, 13.2], [0.87, 6.25, 13.2], [-0.0, 12.5, 15.36], [-3.53, 10.0, 15.36], [4.39, 5.0, 15.36], [0.87, 2.5, 15.36], [-0.0, 8.75, 17.53], [3.52, 6.25, 17.53], [-2.65, 8.75, 17.53], [0.87, 6.25, 17.53], [-0.0, 12.5, 19.69], [-3.53, 10.0, 19.69], [4.39, 5.0, 19.69], [0.87, 2.5, 19.69], [-0.0, 8.75, 21.85], [3.52, 6.25, 21.85], [-2.65, 8.75, 21.85], [0.87, 6.25, 21.85], [-0.14, 12.47, 23.93], [-3.82, 10.18, 23.79], [4.3, 5.08, 24.12], [0.72, 2.26, 24.16], [-0.1, 8.32, 25.64], [3.42, 6.57, 26.23], [-2.65, 8.77, 25.8], [0.91, 6.01, 26.03], [-0.09, 11.86, 28.06], [-2.8, 8.07, 28.26], [4.16, 5.12, 28.68], [1.6, 2.64, 27.83], [-0.38, 4.56, 7.26], [3.14, 10.42, 7.26], [-2.79, 5.13, 6.56], [0.74, 9.86, 6.56], [-0.02, 1.24, 8.8], [-3.55, 6.25, 8.8], [4.35, 8.77, 8.9], [0.82, 13.71, 8.9], [-0.03, 4.98, 11.08], [3.49, 10.01, 11.08], [-2.69, 5.01, 11.01], [0.84, 9.98, 11.01], [-0.0, 1.25, 13.2], [-3.53, 6.25, 13.2], [4.39, 8.75, 13.2], [0.87, 13.74, 13.2], [-0.0, 5.0, 15.36], [3.52, 10.0, 15.36], [-2.65, 5.0, 15.36], [0.87, 10.0, 15.36], [-0.0, 1.25, 17.53], [-3.53, 6.25, 17.53], [4.39, 8.75, 17.53], [0.87, 13.74, 17.53], [-0.0, 5.0, 19.69], [3.52, 10.0, 19.69], [-2.65, 5.0, 19.69], [0.87, 10.0, 19.69], [-0.0, 1.25, 21.85], [-3.53, 6.25, 21.85], [4.39, 8.75, 21.85], [0.87, 13.74, 21.85], [0.07, 4.74, 23.87], [3.65, 9.94, 24.06], [-2.64, 4.96, 23.97], [0.96, 10.04, 23.98], [-0.2, 0.78, 27.82], [-3.94, 6.45, 25.65], [4.6, 8.88, 26.36], [0.57, 13.67, 26.29], [0.1, 4.83, 28.35], [3.41, 10.25, 28.32], [-2.46, 5.48, 27.86], [0.94, 9.56, 27.91], [-0.24, 11.17, 46.93], [3.56, 7.69, 46.96], [2.73, 10.56, 46.92], [4.08, 4.58, 46.94], [1.08, 10.03, 47.17], [4.58, 6.26, 47.2], [4.04, 9.4, 47.12], [-1.92, 10.68, 47.11], [1.53, 13.27, 45.67], [5.11, 9.55, 45.64], [1.0, 8.93, 45.67], [5.64, 6.38, 45.68], [2.87, 11.89, 45.64], [6.34, 8.12, 45.62], [2.3, 7.53, 45.63], [-0.11, 12.48, 45.63], [-0.21, 11.38, 44.05], [3.35, 7.67, 44.06], [2.76, 10.79, 44.05], [3.89, 4.51, 44.06], [1.1, 10.0, 44.08], [4.62, 6.24, 44.08], [4.08, 9.4, 44.07], [-1.87, 10.58, 44.07], [1.55, 13.26, 42.52], [5.1, 9.54, 42.52], [1.0, 8.92, 42.52], [5.65, 6.38, 42.53], [2.86, 11.87, 42.52], [6.38, 8.12, 42.52], [2.31, 7.52, 42.52], [-0.1, 12.46, 42.52], [-0.21, 11.39, 40.98], [3.34, 7.66, 40.98], [2.76, 10.79, 40.97], [3.89, 4.51, 40.98], [1.1, 10.0, 40.97], [4.62, 6.24, 40.98], [4.07, 9.39, 40.98], [-1.86, 10.59, 40.98], [1.55, 13.27, 39.43], [5.1, 9.54, 39.43], [1.0, 8.92, 39.42], [5.66, 6.38, 39.43], [2.86, 11.87, 39.42], [6.38, 8.12, 39.43], [2.31, 7.51, 39.43], [-0.1, 12.46, 39.43], [-0.21, 11.39, 37.88], [3.34, 7.66, 37.88], [2.76, 10.79, 37.87], [3.89, 4.51, 37.88], [1.1, 10.0, 37.87], [4.62, 6.24, 37.89], [4.07, 9.39, 37.88], [-1.86, 10.59, 37.88], [1.55, 13.27, 36.33], [5.1, 9.54, 36.33], [1.0, 8.92, 36.32], [5.66, 6.38, 36.34], [2.86, 11.87, 36.32], [6.38, 8.12, 36.34], [2.31, 7.51, 36.33], [-0.1, 12.46, 36.33], [-0.2, 11.39, 34.79], [3.34, 7.67, 34.79], [2.76, 10.79, 34.79], [3.89, 4.51, 34.79], [1.1, 9.99, 34.77], [4.62, 6.25, 34.79], [4.07, 9.39, 34.79], [-1.87, 10.6, 34.8], [1.56, 13.27, 33.27], [5.11, 9.54, 33.25], [0.98, 8.91, 33.22], [5.67, 6.4, 33.25], [2.86, 11.87, 33.24], [6.41, 8.13, 33.19], [2.3, 7.52, 33.26], [-0.09, 12.47, 33.24], [-0.19, 11.39, 31.69], [3.31, 7.67, 31.67], [2.75, 10.76, 31.71], [3.89, 4.55, 31.75], [1.08, 9.99, 31.65], [4.6, 6.26, 31.74], [4.05, 9.39, 31.73], [-1.86, 10.66, 31.76], [1.57, 13.02, 30.46], [-1.92, 2.05, 30.21], [0.96, 8.78, 30.15], [5.63, 6.35, 30.23], [2.84, 11.82, 30.2], [6.25, 8.07, 30.03], [2.26, 7.53, 30.21], [-0.11, 12.55, 30.21], [-3.77, 7.42, 46.93], [0.03, 3.94, 46.96], [-0.79, 6.81, 46.92], [0.55, 0.83, 46.94], [-2.44, 6.28, 47.17], [1.05, 2.51, 47.2], [0.52, 5.65, 47.12], [-5.44, 6.93, 47.11], [-1.99, 9.52, 45.67], [1.59, 5.8, 45.64], [-2.52, 5.18, 45.67], [2.12, 2.63, 45.68], [-0.66, 8.15, 45.64], [2.82, 4.37, 45.62], [-1.23, 3.78, 45.63], [-3.64, 8.73, 45.63], [-3.74, 7.63, 44.05], [-0.18, 3.92, 44.06], [-0.76, 7.05, 44.05], [0.37, 0.76, 44.06], [-2.42, 6.25, 44.08], [1.1, 2.49, 44.08], [0.55, 5.65, 44.07], [-5.4, 6.83, 44.07], [-1.97, 9.51, 42.52], [1.58, 5.79, 42.52], [-2.53, 5.17, 42.52], [2.13, 2.63, 42.53], [-0.66, 8.13, 42.52], [2.85, 4.37, 42.52], [-1.22, 3.77, 42.52], [-3.63, 8.71, 42.52], [-3.73, 7.64, 40.98], [-0.19, 3.91, 40.98], [-0.77, 7.05, 40.97], [0.37, 0.76, 40.98], [-2.42, 6.25, 40.97], [1.09, 2.5, 40.98], [0.54, 5.64, 40.98], [-5.39, 6.84, 40.98], [-1.97, 9.52, 39.43], [1.58, 5.79, 39.43], [-2.53, 5.17, 39.42], [2.13, 2.64, 39.43], [-0.66, 8.12, 39.42], [2.86, 4.37, 39.43], [-1.22, 3.76, 39.43], [-3.62, 8.71, 39.43], [-3.73, 7.64, 37.88], [-0.19, 3.91, 37.88], [-0.77, 7.05, 37.87], [0.37, 0.76, 37.88], [-2.42, 6.25, 37.87], [1.09, 2.5, 37.89], [0.54, 5.64, 37.88], [-5.39, 6.84, 37.88], [-1.97, 9.52, 36.33], [1.58, 5.79, 36.33], [-2.53, 5.17, 36.32], [2.13, 2.64, 36.34], [-0.66, 8.12, 36.32], [2.86, 4.37, 36.34], [-1.22, 3.76, 36.33], [-3.62, 8.71, 36.33], [-3.73, 7.64, 34.78], [-0.19, 3.91, 34.78], [-0.77, 7.04, 34.79], [0.37, 0.77, 34.77], [-2.43, 6.25, 34.77], [1.1, 2.5, 34.77], [0.54, 5.64, 34.8], [-5.39, 6.85, 34.79], [-1.97, 9.51, 33.3], [1.56, 5.8, 33.25], [-2.53, 5.16, 33.22], [2.12, 2.63, 33.2], [-0.68, 8.11, 33.24], [2.83, 4.37, 33.25], [-1.21, 3.77, 33.24], [-3.63, 8.71, 33.22], [-3.72, 7.64, 31.66], [-0.18, 3.91, 31.66], [-0.78, 7.03, 31.67], [0.33, 0.77, 31.56], [-2.44, 6.24, 31.63], [1.11, 2.51, 31.58], [0.53, 5.64, 31.71], [-5.38, 6.88, 31.67], [-1.96, 9.34, 30.53], [1.59, 5.87, 30.18], [-2.54, 5.02, 30.18], [2.22, 2.7, 30.04], [-0.72, 8.14, 30.2], [2.91, 4.48, 30.16], [-1.24, 3.74, 30.19], [-3.61, 8.81, 30.18]], "relaxed_positions_A": [[-0.38, 12.06, 7.26], [-3.91, 10.42, 7.26], [4.26, 5.13, 6.56], [0.74, 2.36, 6.56], [-0.02, 8.74, 8.8], [3.5, 6.25, 8.8], [-2.7, 8.77, 8.9], [0.82, 6.22, 8.9], [-0.03, 12.48, 11.08], [-3.56, 10.01, 11.08], [4.36, 5.01, 11.01], [0.84, 2.48, 11.01], [-0.0, 8.75, 13.2], [3.52, 6.25, 13.2], [-2.65, 8.75, 13.2], [0.87, 6.25, 13.2], [-0.0, 12.5, 15.36], [-3.53, 10.0, 15.36], [4.39, 5.0, 15.36], [0.87, 2.5, 15.36], [-0.0, 8.75, 17.53], [3.52, 6.25, 17.53], [-2.65, 8.75, 17.53], [0.87, 6.25, 17.53], [-0.0, 12.5, 19.69], [-3.53, 10.0, 19.69], [4.39, 5.0, 19.69], [0.87, 2.5, 19.69], [-0.0, 8.75, 21.85], [3.52, 6.25, 21.85], [-2.65, 8.75, 21.85], [0.87, 6.25, 21.85], [-0.11, 12.52, 23.97], [-3.8, 10.18, 23.83], [4.32, 5.1, 24.14], [0.72, 2.22, 24.16], [-0.21, 8.37, 25.43], [3.39, 6.6, 26.23], [-2.71, 8.79, 25.91], [0.9, 6.11, 25.82], [-0.29, 11.74, 28.08], [-2.33, 7.9, 28.36], [4.15, 5.13, 28.65], [1.58, 2.66, 27.78], [-0.38, 4.56, 7.26], [3.14, 10.42, 7.26], [-2.79, 5.13, 6.56], [0.74, 9.86, 6.56], [-0.02, 1.24, 8.8], [-3.55, 6.25, 8.8], [4.35, 8.77, 8.9], [0.82, 13.71, 8.9], [-0.03, 4.98, 11.08], [3.49, 10.01, 11.08], [-2.69, 5.01, 11.01], [0.84, 9.98, 11.01], [-0.0, 1.25, 13.2], [-3.53, 6.25, 13.2], [4.39, 8.75, 13.2], [0.87, 13.74, 13.2], [-0.0, 5.0, 15.36], [3.52, 10.0, 15.36], [-2.65, 5.0, 15.36], [0.87, 10.0, 15.36], [-0.0, 1.25, 17.53], [-3.53, 6.25, 17.53], [4.39, 8.75, 17.53], [0.87, 13.74, 17.53], [-0.0, 5.0, 19.69], [3.52, 10.0, 19.69], [-2.65, 5.0, 19.69], [0.87, 10.0, 19.69], [-0.0, 1.25, 21.85], [-3.53, 6.25, 21.85], [4.39, 8.75, 21.85], [0.87, 13.74, 21.85], [0.01, 4.68, 23.81], [3.68, 9.92, 24.12], [-2.67, 4.96, 23.98], [1.0, 10.09, 23.92], [-0.15, 0.77, 27.82], [-3.95, 6.46, 25.74], [4.55, 8.94, 26.52], [0.56, 13.6, 26.37], [0.22, 4.94, 28.18], [3.19, 10.5, 28.23], [-2.4, 5.37, 27.78], [0.83, 9.48, 27.82], [-0.23, 11.15, 46.92], [3.57, 7.67, 46.95], [2.75, 10.54, 46.91], [4.09, 4.56, 46.92], [1.1, 10.01, 47.16], [4.59, 6.24, 47.19], [4.06, 9.38, 47.1], [-1.9, 10.66, 47.1], [1.55, 13.25, 45.65], [5.13, 9.53, 45.63], [1.02, 8.91, 45.66], [5.66, 6.36, 45.66], [2.88, 11.87, 45.63], [6.36, 8.09, 45.61], [2.31, 7.51, 45.62], [-0.1, 12.46, 45.62], [-0.2, 11.36, 44.04], [3.36, 7.65, 44.04], [2.78, 10.77, 44.04], [3.91, 4.48, 44.04], [1.12, 9.97, 44.06], [4.64, 6.22, 44.07], [4.1, 9.38, 44.05], [-1.86, 10.56, 44.06], [1.57, 13.24, 42.51], [5.12, 9.52, 42.51], [1.02, 8.9, 42.51], [5.67, 6.36, 42.52], [2.88, 11.85, 42.5], [6.39, 8.1, 42.51], [2.32, 7.5, 42.51], [-0.09, 12.44, 42.51], [-0.19, 11.37, 40.96], [3.35, 7.64, 40.96], [2.78, 10.77, 40.96], [3.91, 4.49, 40.97], [1.12, 9.97, 40.96], [4.63, 6.22, 40.97], [4.08, 9.37, 40.96], [-1.85, 10.57, 40.96], [1.57, 13.24, 39.41], [5.12, 9.52, 39.41], [1.01, 8.9, 39.41], [5.67, 6.36, 39.42], [2.88, 11.85, 39.41], [6.4, 8.1, 39.42], [2.32, 7.49, 39.41], [-0.08, 12.44, 39.41], [-0.19, 11.37, 37.86], [3.35, 7.64, 37.86], [2.78, 10.77, 37.86], [3.91, 4.49, 37.87], [1.12, 9.97, 37.86], [4.63, 6.22, 37.87], [4.08, 9.37, 37.87], [-1.85, 10.57, 37.86], [1.57, 13.24, 36.31], [5.12, 9.52, 36.32], [1.01, 8.9, 36.31], [5.67, 6.36, 36.32], [2.88, 11.85, 36.31], [6.4, 8.1, 36.32], [2.32, 7.49, 36.32], [-0.08, 12.44, 36.31], [-0.19, 11.37, 34.77], [3.35, 7.64, 34.77], [2.77, 10.77, 34.76], [3.9, 4.5, 34.77], [1.11, 9.98, 34.75], [4.64, 6.23, 34.78], [4.08, 9.37, 34.77], [-1.85, 10.58, 34.78], [1.58, 13.24, 33.24], [5.13, 9.53, 33.24], [1.0, 8.88, 33.2], [5.68, 6.38, 33.23], [2.88, 11.84, 33.22], [6.43, 8.11, 33.18], [2.31, 7.49, 33.25], [-0.08, 12.45, 33.23], [-0.18, 11.38, 31.67], [3.29, 7.64, 31.66], [2.75, 10.74, 31.68], [3.89, 4.54, 31.73], [1.09, 9.97, 31.63], [4.6, 6.24, 31.74], [4.04, 9.35, 31.72], [-1.85, 10.66, 31.76], [1.56, 13.02, 30.38], [-1.82, 2.01, 30.33], [0.98, 8.75, 30.13], [5.63, 6.33, 30.23], [2.84, 11.8, 30.14], [6.28, 8.04, 30.03], [2.3, 7.54, 30.18], [-0.11, 12.53, 30.19], [-3.75, 7.4, 46.92], [0.05, 3.92, 46.95], [-0.78, 6.79, 46.91], [0.57, 0.81, 46.92], [-2.43, 6.26, 47.16], [1.07, 2.49, 47.19], [0.54, 5.63, 47.1], [-5.43, 6.91, 47.1], [-1.98, 9.5, 45.65], [1.6, 5.78, 45.63], [-2.51, 5.16, 45.66], [2.13, 2.61, 45.66], [-0.64, 8.12, 45.63], [2.84, 4.35, 45.61], [-1.21, 3.76, 45.62], [-3.62, 8.71, 45.62], [-3.72, 7.61, 44.04], [-0.16, 3.9, 44.04], [-0.75, 7.02, 44.04], [0.38, 0.74, 44.04], [-2.41, 6.23, 44.06], [1.11, 2.47, 44.07], [0.57, 5.63, 44.05], [-5.38, 6.81, 44.06], [-1.96, 9.49, 42.51], [1.59, 5.77, 42.51], [-2.51, 5.15, 42.51], [2.15, 2.61, 42.52], [-0.64, 8.1, 42.5], [2.87, 4.35, 42.51], [-1.2, 3.75, 42.51], [-3.61, 8.69, 42.51], [-3.72, 7.62, 40.96], [-0.17, 3.89, 40.96], [-0.75, 7.02, 40.96], [0.39, 0.74, 40.97], [-2.41, 6.23, 40.96], [1.11, 2.47, 40.97], [0.56, 5.62, 40.96], [-5.37, 6.82, 40.96], [-1.95, 9.5, 39.41], [1.59, 5.77, 39.41], [-2.51, 5.15, 39.41], [2.15, 2.61, 39.42], [-0.64, 8.1, 39.41], [2.87, 4.35, 39.42], [-1.2, 3.74, 39.41], [-3.61, 8.69, 39.41], [-3.72, 7.62, 37.86], [-0.17, 3.89, 37.86], [-0.75, 7.02, 37.86], [0.39, 0.74, 37.87], [-2.41, 6.23, 37.86], [1.11, 2.47, 37.87], [0.56, 5.62, 37.87], [-5.37, 6.82, 37.86], [-1.95, 9.5, 36.31], [1.59, 5.77, 36.32], [-2.51, 5.15, 36.31], [2.15, 2.61, 36.32], [-0.64, 8.1, 36.31], [2.87, 4.35, 36.32], [-1.2, 3.74, 36.32], [-3.61, 8.69, 36.31], [-3.71, 7.62, 34.76], [-0.17, 3.89, 34.77], [-0.75, 7.02, 34.77], [0.39, 0.75, 34.76], [-2.41, 6.22, 34.75], [1.12, 2.47, 34.75], [0.55, 5.62, 34.78], [-5.37, 6.83, 34.77], [-1.96, 9.48, 33.28], [1.56, 5.77, 33.22], [-2.5, 5.13, 33.19], [2.14, 2.6, 33.17], [-0.66, 8.08, 33.22], [2.84, 4.34, 33.23], [-1.18, 3.75, 33.22], [-3.61, 8.68, 33.2], [-3.7, 7.63, 31.61], [-0.16, 3.89, 31.63], [-0.76, 7.0, 31.64], [0.37, 0.75, 31.55], [-2.42, 6.21, 31.61], [1.14, 2.49, 31.55], [0.55, 5.62, 31.67], [-5.36, 6.85, 31.64], [-1.97, 9.36, 30.52], [1.57, 5.86, 30.05], [-2.52, 4.97, 30.16], [2.24, 2.68, 29.99], [-0.73, 8.14, 30.18], [2.93, 4.46, 30.13], [-1.25, 3.69, 30.18], [-3.59, 8.78, 30.12]], "largest_force_eV_per_A": 0.142}, "notes_on_the_results": {"warnings": ["The interface has rearranged, moving an atom of Cd in CdSe by 2.4 Å. The work includes that, and another search could end elsewhere."]}, "run_times": ["structure search with the learned potential PET-MAD and D3 (280 atoms): 1,309 s on 16 vCPUs (AMD EPYC).", "r²SCAN+rVV10 potentials and edges of a bulk crystal in our DFT code, 2 runs (4 to 8 atoms): 6 to 9 s each on 16 vCPUs (AMD EPYC).", "HSE06 band edges of a bulk crystal in our DFT code, 2 runs (4 to 8 atoms): 6 to 26 s each on 16 vCPUs (AMD EPYC, Intel Xeon).", "r²SCAN+rVV10 relaxation of a slab in our DFT code, 3 runs (88 to 280 atoms): 57 to 3,181 s each on 16 vCPUs (AMD EPYC).", "r²SCAN+rVV10 single point of a slab in our DFT code, 3 runs (88 to 280 atoms): 37 to 854 s each on 16 vCPUs (AMD EPYC, Intel Xeon)."]}